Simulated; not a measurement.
{"subject": "A substitution in water: the Si–O bond of Si(OH)₃–OH, attacked in water by OH⁻, with 2 further water molecules", "context": "The molecule can be a dissolved product of etching. The etchant is met in TMAH, KOH and ammonia baths. Clusters and etchants are crossed systematically, so this needn't be a workable etch, and one step's rate isn't a film's etch rate.", "cluster_smiles": "O[Si:1](O)(O)[OH:2]", "etchant_smiles": "[OH-:3]", "numbered_atoms": "1 is the centre, 2 leaves it, and 3 or an atom like it attacks. Protons on N, O, S and halogens are free to move, so the names are of the starting forms.", "total_charge": -1, "method": {"search": "A learned potential (OrbMol-v2), with a correction for the solvent that we fitted to DFT, searched at random for the complexes, intermediates and saddles, with protons passing directly or by way of the other molecules. It kept only paths on which the named etchant breaks the named bond, though a water may bind the centre too, and which leave the cluster's other bonds whole. So an attack by another of the molecules, on another bond or on a capping group may be faster. Most of that search ran on a quicker network that we taught to copy the potential, which then refined the lowest. All structures are closed shells, so no path by way of radicals, or of the solid's own electrons and holes, was searched.", "structures_and_vibrations": "B3LYP-D4 in PySCF, in a C-PCM continuum of water with SMD's radii (but at least 2 Å for metals), then converged the lowest candidates, followed each saddle downhill to both its ends by relaxations in short steps, and gave the vibrations, by differences of its forces. Its basis is def2-SVP on H to F, and def2-TZVP on heavier atoms without the main groups' f functions, with diffuse functions on N, chalcogens and halogens. Every structure, vibration and energy here is from DFT or beyond. ", "energies": "Final energies are single points by PySCF, in the def2-TZVPD basis with density fitting, in SMD's continuum of water at 25 °C, with SMD18's radii for Br and I and at least 2 Å for each metal. Elements past Kr have def2's scalar-relativistic core potentials, and there is no other relativity, no spin–orbit coupling and no counterpoise correction. The second continuum is C-PCM, with 1.2 times the van der Waals radii (1.32 Å for H, and at least 2.4 Å for metals) and no surface tensions. The values in a vacuum are on the same structures. There most ions with two or more negative charges don't bind their last electrons, which only the basis holds in. CCSD(T) is a composite estimate of its basis limit in a vacuum, with ωB97M-V's solvation energy added: Hartree–Fock in quadruple zeta, MP2's correlation extrapolated from triple and quadruple zeta (both by PySCF), and Psi4's DLPNO-CCSD(T) less its local MP2 in triple zeta, with its normal cut-offs, but for a tight one on pairs and looser ones on triples. The bases are jun-cc-pV(n+d)Z for H, B to F and Al to Cl, cc-pwCVnZ for the d block, and aug-cc-pwCVnZ less its highest diffuse shell for the heavier p block, with core potentials from Cu on. The d block's outer cores and the heavier p block's d shells are correlated, and other cores are frozen. On 14 small reactions of ours, the local approximation was 0.014 eV (0.6% of their mean size) from canonical CCSD(T) on average, and at most 0.04 eV (3%), and bound every complex a little too weakly.", "charges_and_bond_orders": "Charges, Wiberg's bond orders (both in intrinsic atomic orbitals) and frontier levels are ωB97M-V's in SMD. Atoms are numbered by their lines in that point's own structure, and angles are in degrees.", "free_energies": "A free energy adds to each method's energy the zero-point and thermal terms of a rigid rotor and harmonic oscillator, with Grimme's free-rotor entropy for soft modes, at 1 mol/L. Each state is the lowest arrangement that was found for it, with no symmetry number or entropy of conformers, so values are for one bond. Changes of conformer and of hydrogen bonds, the moves of protons away from an intermediate's centre or within the reactants' and products' complexes, and a metal's uptake of water are all taken to be fast.", "barriers_and_rates": "The barrier is the largest rise in free energy along the path, from the separate reactants, their complex, or any intermediate that is reached before that rise's top. B3LYP-D4, with estimated thermal terms, judges which minima off the path are so reached. But where such a minimum seemed deep enough to raise the barrier, and its way in lay within about 30 kJ/mol of that top, ωB97M-V at 25 °C settles it for all methods. Every method's barrier is along the path that is lowest by ωB97M-V, which needn't be its own lowest. Rates are Eyring's, with no tunnelling or recrossing. The continuum is that of pure water at 25 °C at every temperature, which is a rough stand-in for a hot or concentrated bath, and its own entropy is counted in the energy. Bringing molecules together costs a gas's entropy here, so a barrier from the separate reactants probably grows too fast with temperature, by roughly 15 kJ/mol in 100 K, and these rates give no reliable activation energy."}, "known_errors": "These calculations missed their check against measurements, in every method. On 31 measured rates of molecules in water, ωB97M-V's barriers are 13 kJ/mol (17%) off on average, which is over a hundredfold in rate. It orders 49 of 53 clearly different pairs of molecules' rates rightly, but its differences are about as far off as the measured ones are large. Against 19 etch rates of Si, Ge and their compounds, each taken as one site's barrier, it's 27 kJ/mol (30%) off, and orders only 16 of 21 clear pairs rightly, so it doesn't predict selectivities. Its 22 activation energies are 30 kJ/mol (51%) too low on average. No molecule tested an oxidation, fluoride's attack on Si, or any bond of Si or Ge but Si–O, and nothing tested HfO₂, ZrO₂, a low-k film or any III–V compound but AlN. For Si–O bonds, ωB97M-V's barriers are 13 kJ/mol (19%) too high on average for four methylsiloxanes with H₃O⁺ and OH⁻, but 30 (30%) too low against six etch rates of silica. Water's own path also runs in such a bath, so a barrier above water's doesn't mean that this etchant slows the step. In our own tests, three new searches in place of the one, with an earlier and less thorough way of following them up, moved 102 barriers by 4 kJ/mol (6%) on average, 13 of them by over 10, and by at most 26. Converging and vibrating the structures again in a triple-zeta basis on every atom moved 21 smaller cases' barriers by 1.2 kJ/mol (1.4%) on average, and by at most 4. The forces leave out the grid's response. Adding it, on a finer grid, moved 34 structures' free energies by 0.3 kJ/mol on average (0.4% of a typical barrier), and by at most 3.", "separate_reactants": {"about": "The zero of every level is the cluster alone at 1 mol/L, and the etchant together with its waters at 1 mol/L, each in the continuum.", "cluster": {"centre": "Si2", "centre's_charge": 1.97, "centre's_neighbours": [{"atoms": "Si2–O5", "group": "OH, which leaves", "length_ang": 1.635, "bond_order": 0.75, "charge": -0.92, "hydrogen_bonds_accepted": 0}, {"atoms": "Si2–O1", "group": "OH", "length_ang": 1.635, "bond_order": 0.75, "charge": -0.92, "hydrogen_bonds_accepted": 0, "angle_from_the_leaving_atom": 114}, {"atoms": "Si2–O3", "group": "OH", "length_ang": 1.635, "bond_order": 0.75, "charge": -0.92, "hydrogen_bonds_accepted": 0, "angle_from_the_leaving_atom": 101}, {"atoms": "Si2–O4", "group": "OH", "length_ang": 1.635, "bond_order": 0.75, "charge": -0.92, "hydrogen_bonds_accepted": 0, "angle_from_the_leaving_atom": 114}], "highest_filled_eV": -11.397, "lowest_empty_eV": 0.559}, "etchant_with_its_waters": {"molecules": "OH⁻ + 2 H₂O", "highest_filled_eV": -9.597}}, "mechanism": "associative: the centre takes a new group, and the bond breaks afterwards", "lowest_path_found": [{"point": "the reactants' complex", "molecules": "SiH₃O₄⁻ + 3 H₂O", "free_energy_at_25_C_kJ_per_mol": {"ωB97M-V": -17.9, "PBE0-D3(BJ)": -18.1, "r²SCAN-D4": -21.9, "LC-ωPBE-D3(BJ)": -12.4, "CCSD(T)": -18.0, "ωB97M-V in C-PCM": -24.5}, "energy_without_thermal_terms_by_ωB97M-V_kJ_per_mol": -85.7, "centre": "Si2", "centre's_charge": 1.88, "centre's_neighbours": [{"atoms": "Si2–O5", "group": "OH, which leaves", "length_ang": 1.662, "bond_order": 0.69, "charge": -0.94, "hydrogen_bonds_accepted": 0}, {"atoms": "Si2–O1", "group": "OH", "length_ang": 1.667, "bond_order": 0.69, "charge": -0.94, "hydrogen_bonds_accepted": 0, "angle_from_the_leaving_atom": 103}, {"atoms": "Si2–O3", "group": "OH", "length_ang": 1.655, "bond_order": 0.71, "charge": -0.96, "hydrogen_bonds_accepted": 0, "angle_from_the_leaving_atom": 103}, {"atoms": "Si2–O4", "group": "O", "length_ang": 1.587, "bond_order": 0.96, "charge": -1.11, "hydrogen_bonds_accepted": 2, "angle_from_the_leaving_atom": 115}]}, {"point": "saddle 1", "what": "Between the two ends of its descents, Si2–O6 forms.", "unstable_mode_per_cm": "202i", "that_mode_mostly_changes": ["Si2–O6"], "free_energy_at_25_C_kJ_per_mol": {"ωB97M-V": 26.8, "PBE0-D3(BJ)": 31.6, "r²SCAN-D4": 25.0, "LC-ωPBE-D3(BJ)": 33.5, "CCSD(T)": 28.6, "ωB97M-V in C-PCM": 18.3}, "energy_without_thermal_terms_by_ωB97M-V_kJ_per_mol": -37.0, "centre": "Si2", "centre's_charge": 1.89, "centre's_neighbours": [{"atoms": "Si2–O5", "group": "OH, which leaves", "length_ang": 1.651, "bond_order": 0.73, "charge": -0.94, "hydrogen_bonds_accepted": 0}, {"atoms": "Si2–O1", "group": "OH", "length_ang": 1.68, "bond_order": 0.66, "charge": -0.95, "hydrogen_bonds_accepted": 0, "angle_from_the_leaving_atom": 100}, {"atoms": "Si2–O3", "group": "OH", "length_ang": 1.657, "bond_order": 0.72, "charge": -0.93, "hydrogen_bonds_accepted": 0, "angle_from_the_leaving_atom": 119}, {"atoms": "Si2–O4", "group": "OH", "length_ang": 1.661, "bond_order": 0.71, "charge": -0.93, "hydrogen_bonds_accepted": 0, "angle_from_the_leaving_atom": 116}, {"atoms": "Si2–O6", "group": "OH", "length_ang": 2.354, "bond_order": 0.22, "charge": -0.92, "hydrogen_bonds_accepted": 2, "angle_from_the_leaving_atom": 83}], "other_imaginary_modes_counted_as_real_per_cm": ["42i"]}, {"point": "intermediate 1", "what": "an adduct", "molecules": "SiH₅O₅⁻ + 2 H₂O", "free_energy_at_25_C_kJ_per_mol": {"ωB97M-V": 1.4, "PBE0-D3(BJ)": 8.1, "r²SCAN-D4": 4.0, "LC-ωPBE-D3(BJ)": 7.1, "CCSD(T)": -0.2, "ωB97M-V in C-PCM": -4.0}, "energy_without_thermal_terms_by_ωB97M-V_kJ_per_mol": -72.8, "centre": "Si2", "centre's_charge": 1.87, "centre's_neighbours": [{"atoms": "Si2–O5", "group": "OH, which leaves", "length_ang": 1.769, "bond_order": 0.57, "charge": -0.97, "hydrogen_bonds_accepted": 0}, {"atoms": "Si2–O1", "group": "OH", "length_ang": 1.696, "bond_order": 0.67, "charge": -0.94, "hydrogen_bonds_accepted": 0, "angle_from_the_leaving_atom": 89}, {"atoms": "Si2–O3", "group": "OH", "length_ang": 1.777, "bond_order": 0.54, "charge": -0.91, "hydrogen_bonds_accepted": 1, "angle_from_the_leaving_atom": 177}, {"atoms": "Si2–O4", "group": "OH", "length_ang": 1.71, "bond_order": 0.63, "charge": -0.9, "hydrogen_bonds_accepted": 1, "angle_from_the_leaving_atom": 93}, {"atoms": "Si2–O6", "group": "OH", "length_ang": 1.696, "bond_order": 0.67, "charge": -0.94, "hydrogen_bonds_accepted": 0, "angle_from_the_leaving_atom": 90}]}, {"point": "saddle 2", "what": "Between the two ends of its descents, Si2–O5 breaks.", "unstable_mode_per_cm": "201i", "that_mode_mostly_changes": ["Si2–O5"], "free_energy_at_25_C_kJ_per_mol": {"ωB97M-V": 27.9, "PBE0-D3(BJ)": 32.7, "r²SCAN-D4": 26.1, "LC-ωPBE-D3(BJ)": 34.4, "CCSD(T)": 30.2, "ωB97M-V in C-PCM": 19.5}, "energy_without_thermal_terms_by_ωB97M-V_kJ_per_mol": -37.5, "centre": "Si2", "centre's_charge": 1.89, "centre's_neighbours": [{"atoms": "Si2–O5", "group": "OH, which leaves", "length_ang": 2.354, "bond_order": 0.22, "charge": -0.92, "hydrogen_bonds_accepted": 2}, {"atoms": "Si2–O1", "group": "OH", "length_ang": 1.661, "bond_order": 0.71, "charge": -0.93, "hydrogen_bonds_accepted": 0, "angle_from_the_leaving_atom": 82}, {"atoms": "Si2–O3", "group": "OH", "length_ang": 1.651, "bond_order": 0.73, "charge": -0.94, "hydrogen_bonds_accepted": 0, "angle_from_the_leaving_atom": 82}, {"atoms": "Si2–O4", "group": "OH", "length_ang": 1.679, "bond_order": 0.66, "charge": -0.95, "hydrogen_bonds_accepted": 0, "angle_from_the_leaving_atom": 175}, {"atoms": "Si2–O6", "group": "OH", "length_ang": 1.656, "bond_order": 0.72, "charge": -0.93, "hydrogen_bonds_accepted": 0, "angle_from_the_leaving_atom": 80}]}, {"point": "the products' complex", "molecules": "SiH₃O₄⁻ + 3 H₂O", "free_energy_at_25_C_kJ_per_mol": {"ωB97M-V": -21.9, "PBE0-D3(BJ)": -23.8, "r²SCAN-D4": -25.1, "LC-ωPBE-D3(BJ)": -18.4, "CCSD(T)": -23.4, "ωB97M-V in C-PCM": -28.0}, "energy_without_thermal_terms_by_ωB97M-V_kJ_per_mol": -81.1, "centre": "Si2", "centre's_charge": 1.88, "centre's_neighbours": [{"atoms": "Si2–O5", "group": "OH₂, which leaves", "length_ang": 3.742, "bond_order": 0, "charge": -0.8, "hydrogen_bonds_accepted": 1}, {"atoms": "Si2–O1", "group": "OH", "length_ang": 1.665, "bond_order": 0.69, "charge": -0.94, "hydrogen_bonds_accepted": 0}, {"atoms": "Si2–O3", "group": "OH", "length_ang": 1.651, "bond_order": 0.72, "charge": -0.96, "hydrogen_bonds_accepted": 0}, {"atoms": "Si2–O4", "group": "OH", "length_ang": 1.666, "bond_order": 0.69, "charge": -0.94, "hydrogen_bonds_accepted": 0}, {"atoms": "Si2–O6", "group": "O", "length_ang": 1.586, "bond_order": 0.96, "charge": -1.1, "hydrogen_bonds_accepted": 2}]}], "barrier": {"at_25_C_kJ_per_mol": {"ωB97M-V": 45.8, "PBE0-D3(BJ)": 50.8, "r²SCAN-D4": 48.0, "CCSD(T)": 48.2, "ωB97M-V in C-PCM": 44.0}, "range_over_the_methods_kJ_per_mol": 6.8, "that_range_as_percent_of_ωB97M-V's_barrier": 15, "by_ωB97M-V_it_runs": "from the reactants' complex to saddle 2", "its_parts_by_ωB97M-V_kJ_per_mol": {"energy_in_a_vacuum": 47.3, "the_continuum": 0.9, "zero_point_energy": -3.9, "thermal_enthalpy": -1.3, "minus_T_times_entropy": 2.8}, "the_same_rise_by_the_structures'_B3LYP-D4_kJ_per_mol": 57.1}, "rates": [{"celsius": 25, "barrier_by_ωB97M-V_kJ_per_mol": 45.8, "log10_of_the_rate_per_second_with_1_mol_per_L_of_etchant": {"ωB97M-V": 4.8, "PBE0-D3(BJ)": 3.9, "r²SCAN-D4": 4.4, "LC-ωPBE-D3(BJ)": 4.6, "CCSD(T)": 4.3, "ωB97M-V in C-PCM": 5.1}, "log10_of_the_dilute_rate_constant_from_the_separate_reactants_by_ωB97M-V_L_per_mol_s": 7.9}, {"celsius": 80, "barrier_by_ωB97M-V_kJ_per_mol": 46.5, "log10_of_the_rate_per_second_with_1_mol_per_L_of_etchant": {"ωB97M-V": 6.0, "PBE0-D3(BJ)": 5.2, "r²SCAN-D4": 5.7, "LC-ωPBE-D3(BJ)": 5.8, "CCSD(T)": 5.6, "ωB97M-V in C-PCM": 6.3}}], "starts_in_the_search": 10056, "series": ["Si–OH, with OH or OSiH₃ on the centre, in which what changes is the number of OSiH₃ groups on the centre", "Si–OH, with OH or F on the centre, in which what changes is the number of F groups on the centre", "Si(OH)₃ bound to a precursor's leftover group, in which what changes is the group that leaves", "Si–OH, with OH or CH₃ on the centre, in which what changes is the number of CH₃ groups on the centre", "Si(OH)₃–OH with each etchant"], "structures_ang": {"the separate cluster": ["O -0.570 -1.533 0.011", "Si 0.000 -0.001 0.001", "O -1.111 1.107 -0.460", "O 1.263 -0.134 -1.029", "O 0.416 0.558 1.480", "H -1.345 -1.737 0.555", "H -1.536 1.007 -1.324", "H 1.793 0.654 -1.218", "H 1.091 0.079 1.984"], "the reactants' complex": ["O -1.426 2.209 -1.275", "Si -1.213 0.913 -0.249", "O -0.394 1.455 1.083", "O -0.514 -0.335 -0.938", "O -2.746 0.638 0.332", "O 2.099 0.015 -1.203", "O 0.073 -2.286 0.750", "O 1.791 -0.219 1.579", "H -0.667 2.437 -1.833", "H 0.387 0.909 1.342", "H 1.105 -0.144 -1.178", "H -3.408 0.361 -0.317", "H 2.475 -0.769 -1.628", "H -0.713 -2.468 1.285", "H -0.213 -1.579 0.091", "H 1.246 -1.034 1.501", "H 2.117 -0.102 0.657"], "saddle 1": ["O 2.778 1.341 -0.615", "Si 1.425 0.420 -0.235", "O 1.413 -0.417 -1.665", "O 1.978 -0.331 1.139", "O 0.309 1.611 0.003", "O -0.434 -0.977 0.123", "O -2.171 -0.841 -1.860", "O -1.934 0.619 1.447", "H 3.035 1.991 0.052", "H 0.669 -1.039 -1.672", "H 1.302 -0.886 1.557", "H -0.241 -1.893 0.372", "H -3.000 -0.546 -1.457", "H -1.401 -0.147 1.040", "H -1.522 -0.914 -1.091", "H -0.515 1.373 0.478", "H -1.692 0.636 2.385"], "intermediate 1": ["O 0.284 2.172 1.531", "Si -0.422 0.990 0.541", "O 0.935 -0.100 0.906", "O 0.031 1.003 -1.108", "O -1.794 2.069 0.262", "O -1.487 -0.217 1.075", "O 0.353 -1.448 -2.367", "O 0.977 -2.655 0.117", "H -0.253 2.976 1.570", "H 1.799 0.303 0.746", "H -0.536 1.592 -1.627", "H -2.571 1.615 -0.091", "H -1.041 -1.036 1.335", "H 0.600 -2.004 -1.597", "H 0.236 -0.556 -1.963", "H 1.010 -1.712 0.448", "H 1.879 -2.993 0.223"], "saddle 2": ["O -1.719 -0.679 -1.305", "Si -0.905 -1.081 0.085", "O 0.707 -1.390 -0.097", "O -1.492 -2.637 0.319", "O -0.175 1.151 -0.084", "O -1.445 -0.501 1.540", "O 1.299 1.719 2.032", "O 1.970 0.789 -1.431", "H -1.466 0.196 -1.636", "H 1.251 -0.697 -0.526", "H -1.290 -3.263 -0.389", "H -0.859 1.813 -0.259", "H -1.186 0.427 1.648", "H 0.728 1.518 1.226", "H 1.711 0.872 2.255", "H 1.775 0.675 -2.373", "H 1.095 1.087 -1.005"], "the products' complex": ["O 1.595 -2.192 -0.258", "Si 0.529 -1.188 0.535", "O 1.482 0.021 1.130", "O 0.053 -2.078 1.860", "O 1.815 2.143 -0.584", "O -0.691 -0.700 -0.354", "O -0.503 1.446 -1.807", "O -3.022 -0.277 0.819", "H 1.200 -2.919 -0.761", "H 1.654 0.784 0.525", "H -0.743 -1.766 2.314", "H 2.540 2.007 -1.214", "H 0.985 1.978 -1.105", "H -0.608 0.607 -1.243", "H -1.244 2.018 -1.558", "H -2.129 -0.429 0.383", "H -2.915 0.545 1.319"]}, "run_times": ["search by a learned potential (OrbMol-v2) plus a model of solvation, 2 runs (8 to 17 atoms): 162 to 1,068 s each on 16 vCPUs (AMD EPYC).", "convergence of saddles, with the descents to their ends, by B3LYP-D4 in C-PCM water, in PySCF, 2 runs (17 atoms): 375 to 381 s each on 4 vCPUs (AMD EPYC).", "relaxation of the lowest candidates by B3LYP-D4 in C-PCM water, in PySCF, 6 runs (3 to 17 atoms): 17 to 270 s each on 4 vCPUs (AMD EPYC, Intel Xeon).", "vibrations by B3LYP-D4 in C-PCM water, in PySCF, 5 runs (17 atoms): 172 to 229 s each on 16 vCPUs (AMD EPYC, Intel Xeon).", "search by a learned potential (OrbMol-v2) plus a model of solvation, 2 runs (3 to 9 atoms): 10 to 208 s each on 4 vCPUs (AMD EPYC).", "vibrations by B3LYP-D4 in C-PCM water, in PySCF, 3 runs (3 to 9 atoms): 7 to 62 s each on 4 vCPUs (AMD EPYC).", "def2-TZVPD single points in PySCF, in four functionals in SMD water, and in ωB97M-V also in C-PCM and a vacuum, 8 runs (3 to 17 atoms): 18 to 341 s each on 4 vCPUs (AMD EPYC, Intel Xeon)."]}